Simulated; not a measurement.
{"formula": "Zn4NiSe5", "space_group": "P1", "property": "magnetic ground state among collinear orders", "method": {"name": "r²SCAN", "program": "dft", "known_error": "On insulators without a U in our tests, it told rightly whether a magnet has a net moment or is an antiferromagnet in 124 of 135, missed measured ordered moments by 0.4 μB on average, and gave an order to 9 of 22 that really have none. Its competing phases and elements may have used any of our builds. Put on one zero, their energies agreed within 0.13 meV per atom in nine of ten, but about one magnetic run in fifty ended in another state."}, "notes": ["The moments are spins alone, and a site's is that within a sphere whose radius is about 0.4 of its atom's shortest bond.", "A label such as Se5 counts that element's sites, in the structure's order."], "caution": "Some of these results are doubtful; see the notes after them.", "structure": {"cell": {"a": 3.981, "b": 6.855, "c": 8.886, "alpha": 74.44, "beta": 78.04, "gamma": 74.89}, "sites": [["Zn", "1a", 0, 0, 0], ["Zn", "1a", 0.2065, 0.4008, 0.1955], ["Zn", "1a", 0.4155, 0.792, 0.4062], ["Zn", "1a", 0.6338, 0.1899, 0.6], ["Ni", "1a", 0.7809, 0.5853, 0.8073], ["Se", "1a", 0.0375, 0.2532, 0.7467], ["Se", "1a", 0.1904, 0.6549, 0.9414], ["Se", "1a", 0.4077, 0.0469, 0.1525], ["Se", "1a", 0.6151, 0.4464, 0.3476], ["Se", "1a", 0.824, 0.8356, 0.5599]], "relaxed_in": "r²SCAN", "starting_structure": "a guess, made by putting other elements into another crystal's structure, and relaxing or resizing it with learned potentials"}, "values": {"magnetic_order": "antiferromagnetic", "kind_of_order_is_decided_in_this_method": true, "net_moment_μB_per_formula_unit": 0.0, "site_moments_μB": {"Ni": [1.38, -1.38], "Se5": [0.06, -0.06], "Se1": [0.04, -0.04]}, "list_of_orders_from_another_structure_or_filling": [{"order": "the ground state's order (spins opposed in all of the Ni–Ni pairs at 4.01 Å, half at 6.86 Å and half at 8.89 Å)", "energy_meV_per_magnetic_atom": -31}, {"order": "spins opposed in none of the Ni–Ni pairs at 4.01 Å, all at 6.86 Å and all at 8.89 Å", "energy_meV_per_magnetic_atom": -11.7}, {"order": "spins opposed in none of the Ni–Ni pairs at 4.01 Å, all at 6.86 Å and none at 8.89 Å", "energy_meV_per_magnetic_atom": -10.8}, {"order": "spins opposed in none of the Ni–Ni pairs at 4.01 Å, none at 6.86 Å and all at 8.89 Å", "energy_meV_per_magnetic_atom": -5.7}, {"order": "parallel spins", "energy_meV_per_magnetic_atom": 0}]}, "ground_state": {"method": "r²SCAN", "program": "dft", "energy_above_hull_meV_per_atom": 44}, "notes_on_the_results": {"notes": ["By their coarse meshes of k-points, the list's energies can be several meV off.", "The runs in the list of orders had another structure, spin state or filling of the orbitals than the ground state, so their energies don't measure the coupling of its spins.", "The crystal's relaxation began in space group Cm with 10 atoms in the primitive cell, and didn't keep that symmetry.", "Spins are opposed in all of the Ni–Ni pairs at 3.98 Å. The spins form alternating (110) layers, 3.6 Å apart.", "This is the lowest state found from six collinear starts. The list's distances and energies, per Ni, are from rougher runs with fewer k-points, on the structure to which parallel spins first relaxed. With the two compared states relaxed and with the full k-points, this state lies 52 meV per Ni below parallel spins. The list leaves out the state without moments, which lies at +505. In the list, the states at −11.7, −10.8, −5.7 and 0 are metals.", "Parallel spins gain 25 meV per Ni by a distortion that changes the crystal's symmetry, to which an opposed order led, and the comparison allows for that.", "Without a U, the gap in r²SCAN of a compound with moments on an open d shell can be several times too narrow."]}}